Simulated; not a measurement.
{"material": "P6₃/mcm Ta₅N₆(0001) on R-3 CaPtF₆(01-12)", "family": "metals on semiconductors and insulators", "design": {"substrate": "CaPtF6", "film": "Ta5N6", "fit": 1}, "method": "One abrupt interface between two stoichiometric slabs in vacuum, at 0 K, with the film strained to the substrate. Each crystal was relaxed beforehand in r²SCAN+rVV10 in VASP. The learned potential PET-MAD ranked its faces and endings, and with D3 chose the arrangement, and but for a ferromagnet set the film's thinning and inner displacements and each slab's far face, which DFT holds as they are. r²SCAN+rVV10 in our DFT code (PAW, 480 eV, dipole correction) relaxed up to 6 Å on each side of the interface, and the same atoms of each slab alone, for up to three pairs of endings. The values are those of the pair with the highest work of separation less what its two cuts cost in the potential. Band edges are those of the unstrained bulk crystals in HSE06, plus any spin–orbit shift from r²SCAN in VASP, lined up by the atoms' potentials in each slab's middle, and followed to the interface along any field there.", "check_against_measurements": {"summary": "The barriers were compared with published measurements on 249 pairs, whatever face was measured and with a pair's two barriers related by its measured gap, and were 0.45 eV off for electrons and 0.53 for holes (root mean square), with the largest misses on wide gaps. Their differences between two substrates under one metal beat predicting none, though for electrons only narrowly without the gaps of over 5 eV, but those between two metals on one substrate didn't: they were 0.44 eV off against 0.38, though 70% of those measured at 0.2 eV or more had the right sign. The works were compared with those of 62 pairs, mostly from liquid drops on ceramics or glass and then raised by 28% (the median by which the solid metals' calculated surface energies exceed their liquids' measured surface tensions), and were 0.76 J/m² too high on average, most of all on nitrides, SiC and diamond, and their differences were worse than predicting none (1.04 against 0.54 J/m²). The dipole is unchecked. Where two metals' barriers were calculated to differ by 0.65 eV or more, the measured difference was typically a third of that, so a ranking of metals is the calculation's, and may not hold in real contacts. The 25 electron barriers that were calculated at 0.6 eV or less, with 1.5 eV or more for holes, were 0.5 eV too low on average. About a fifth of the library was added after this comparison: most of its magnets, ordered alloys and semimetals, every crystal of over 24 atoms, and those with Pr, Nd or a noble gas. Eleven electron barriers with those metals, seven of them Cr's, were then 0.77 eV off, or 0.43 without Cr on BN, which was 2.2 eV too low. Three more were stopped unfinished.", "properties": {"electron barrier": {"bar": "missed, with an error in a change of substrate of 0.63 eV, against a bar of 0.40 and 1.31 for predicting no change", "least_change_taken_as_resolved": "0.65 eV"}, "hole barrier": {"bar": "missed, with an error in a change of substrate of 0.80 eV, against a bar of 0.40 and 1.71 for predicting no change", "least_change_taken_as_resolved": "0.8 eV"}}, "failed": {"a barrier's change between two metals on one substrate": "an error of 0.44 eV, against a bar of 0.40 and 0.38 for predicting no change", "work of separation": "an error in a change of 1.04 J/m², against a bar of 0.45 and 0.54 for predicting no change"}}, "warnings": ["Nothing tests whether the two crystals would react, or whether this interface could be grown. Other faces, endings or oxygen contents can give very different values."], "caution": "Some of these results are doubtful; see the notes after them.", "substrate": {"formula": "CaPtF6", "space_group": "R-3", "lattice_lengths_A": [5.068, 5.068, 14.946], "face": "(01-12)", "cells_in_the_ending": 1, "outer_planes_before_relaxing": "F, F₂ at 1.1 Å, CaPt at 1.7 Å, F₂ at 2.4 Å", "hse06_gap_eV": 4.65, "spin_orbit_coupling_included": true, "bare_ionisation_energy_eV": 9.24, "bare_electron_affinity_eV": 4.59}, "film": {"formula": "Ta5N6", "space_group": "P6_3/mcm", "lattice_lengths_A": [5.175, 5.175, 10.404], "face": "(0001)", "cells_in_the_ending": 1, "outer_planes_before_relaxing": "Ta, N₃ at 1.3 Å, Ta₃ at 2.6 Å", "bare_work_function_eV": 3.98}, "fit": "4 cells of Ta₅N₆(0001) on 3 of CaPtF₆(01-12), with [11-20] along [2-1-10], in 87.8 Å² and 252 atoms; the film is strained by −2.1% and −3.3% in the plane and +2.1% along its normal", "values": {"electron_barrier_eV": 1.0, "hole_barrier_eV": 3.64, "work_of_separation_J_per_m2": 4.47, "shortest_distance_across_A": 1.99, "interface_dipole_eV": -1.62}, "standard_errors": {}, "definitions": {"electron_barrier_eV": "The substrate's conduction edge less the Fermi level.", "hole_barrier_eV": "The Fermi level less the substrate's valence edge.", "work_of_separation_J_per_m2": "The energy to part the interface into two relaxed slabs, with the film still strained.", "shortest_distance_across_A": "The shortest distance between an atom of the substrate and one of the film.", "interface_dipole_eV": "How far joining raises the film's levels against the substrate's, from where a common vacuum level puts them."}, "search": ["the learned potential PET-MAD, with D3's dispersion, relaxed 32 placings, and has a work of separation of 4.82 J/m² for this one", "CaPtF₆ ends, before relaxing and in one cell of its face, in F, F₂ at 1.1 Å, CaPt at 1.7 Å, F₂ at 2.4 Å", "Ta₅N₆ ends, before relaxing and in one cell of its face, in Ta, N₃ at 1.3 Å, Ta₃ at 2.6 Å"], "other_endings": [], "bonding": "shortest distance across 1.99 Å (Ta–F, the film's atom first); contacts within 1.17 times their covalent radii and 0.7 Å of both atoms' shortest: Ta–F 13.7 per nm² at 1.99–2.46 Å", "structure": {"cell_A": [[5.068, 0.0, 0.0], [0.0, 17.332, 0.0], [0.0, 0.0, 48.0]], "symbols": "F F F Ca Pt F F F F F F Ca Pt F F F F F F Ca Pt F F F F F F Ca Pt F F F F F F Ca Pt F F F F F F Ca Pt F F F F F F Ca Pt F F F F F F Ca Pt F F F F F F Ca Pt F F F F F F Ca Pt F F F F F F Ca Pt F F F F F F Ca Pt F F F F F F Ca Pt F F F F F F Ca Pt F F F F F F Ca Pt F F F Ta N N N Ta Ta Ta N N N Ta Ta N N N Ta Ta Ta N N N Ta Ta N N N Ta Ta Ta N N N Ta Ta N N N Ta Ta Ta N N N Ta Ta N N N Ta Ta Ta N N N Ta Ta N N N Ta Ta Ta N N N Ta Ta N N N Ta Ta Ta N N N Ta Ta N N N Ta Ta Ta N N N Ta Ta N N N Ta Ta Ta N N N Ta Ta N N N Ta Ta Ta N N N Ta Ta N N N Ta Ta Ta N N N Ta Ta N N N Ta Ta Ta N N N Ta", "substrate_atoms": 120, "positions_from_the_learned_potential_A": [[3.46, 0.22, 6.58], [1.07, 0.81, 7.65], [1.88, 3.91, 7.6], [0.14, 2.68, 8.37], [2.62, 5.6, 8.24], [3.35, 1.51, 8.89], [4.18, 4.61, 8.83], [1.78, 5.18, 9.98], [0.89, 2.33, 10.41], [3.52, 2.97, 11.44], [4.36, 0.3, 11.48], [2.53, 4.89, 12.1], [0.0, 2.0, 12.1], [0.71, 3.7, 12.72], [1.56, 1.04, 12.76], [4.21, 1.67, 13.82], [3.39, 4.55, 14.17], [0.97, 5.18, 15.23], [1.83, 2.52, 15.27], [0.0, 1.33, 15.89], [2.53, 4.22, 15.89], [3.24, 0.15, 16.51], [4.1, 3.27, 16.55], [1.68, 3.89, 17.61], [0.86, 1.0, 17.96], [3.5, 1.62, 19.01], [4.36, 4.74, 19.05], [2.53, 3.58, 19.71], [5.07, 0.66, 19.68], [0.76, 2.33, 20.34], [1.56, 5.55, 20.38], [4.32, 0.22, 21.45], [3.76, 3.27, 21.69], [1.34, 3.93, 22.42], [1.76, 16.96, 24.53], [0.42, 16.2, 22.89], [2.76, 2.91, 23.3], [4.72, 4.36, 24.83], [4.2, 1.93, 24.39], [1.66, 2.56, 24.92], [3.46, 6.0, 6.58], [1.07, 6.59, 7.65], [1.88, 9.69, 7.6], [0.14, 8.46, 8.37], [2.62, 11.38, 8.24], [3.35, 7.29, 8.89], [4.18, 10.38, 8.83], [1.78, 10.96, 9.98], [0.89, 8.1, 10.41], [3.52, 8.74, 11.44], [4.36, 6.08, 11.48], [2.53, 10.67, 12.1], [0.0, 7.78, 12.1], [0.71, 9.48, 12.72], [1.56, 6.82, 12.76], [4.21, 7.44, 13.82], [3.39, 10.33, 14.17], [0.97, 10.95, 15.23], [1.83, 8.29, 15.27], [0.0, 7.11, 15.89], [2.53, 10.0, 15.89], [3.24, 5.93, 16.51], [4.1, 9.04, 16.55], [1.68, 9.67, 17.61], [0.86, 6.78, 17.96], [3.5, 7.4, 19.01], [4.36, 10.52, 19.05], [2.57, 9.28, 19.52], [5.06, 6.46, 19.65], [0.68, 8.23, 20.14], [1.43, 11.12, 20.53], [4.14, 6.23, 21.37], [3.62, 9.26, 21.65], [4.14, 7.02, 24.78], [1.2, 8.0, 22.58], [0.24, 5.74, 23.16], [2.68, 8.97, 23.36], [4.1, 10.03, 24.31], [1.87, 5.97, 24.64], [1.72, 8.61, 25.0], [3.46, 11.77, 6.58], [1.07, 12.36, 7.65], [1.88, 15.47, 7.6], [0.14, 14.24, 8.37], [2.62, 17.16, 8.24], [3.35, 13.06, 8.89], [4.18, 16.16, 8.83], [1.78, 16.74, 9.98], [0.89, 13.88, 10.41], [3.52, 14.52, 11.44], [4.36, 11.86, 11.48], [2.53, 16.44, 12.1], [0.0, 13.55, 12.1], [0.71, 15.26, 12.72], [1.56, 12.6, 12.76], [4.21, 13.22, 13.82], [3.39, 16.11, 14.17], [0.97, 16.73, 15.23], [1.83, 14.07, 15.27], [0.0, 12.89, 15.89], [2.53, 15.78, 15.89], [3.24, 11.7, 16.51], [4.1, 14.82, 16.55], [1.68, 15.44, 17.61], [0.86, 12.55, 17.96], [3.5, 13.18, 19.01], [4.36, 16.29, 19.05], [2.54, 15.15, 19.59], [5.05, 12.22, 19.66], [0.74, 13.93, 20.22], [1.5, 16.97, 20.47], [4.13, 11.87, 21.36], [4.87, 14.06, 22.49], [2.47, 15.28, 22.18], [1.13, 11.44, 24.41], [0.36, 10.43, 22.48], [3.22, 14.03, 23.5], [4.18, 16.24, 24.79], [4.01, 12.71, 24.77], [1.61, 14.39, 24.68], [2.57, 7.13, 41.42], [0.93, 7.12, 40.47], [3.4, 5.73, 40.47], [3.38, 8.55, 40.48], [1.72, 5.65, 39.1], [1.7, 8.6, 39.1], [4.3, 7.15, 39.1], [3.41, 8.57, 37.76], [0.89, 7.13, 37.76], [3.42, 5.7, 37.76], [0.03, 5.69, 36.46], [2.57, 7.13, 36.46], [4.27, 4.25, 35.14], [1.71, 5.71, 35.15], [4.24, 7.12, 35.14], [0.85, 7.16, 33.79], [3.44, 8.58, 33.79], [3.38, 5.66, 33.79], [1.71, 5.71, 32.44], [4.24, 7.12, 32.44], [4.27, 4.25, 32.44], [2.56, 7.15, 31.12], [0.04, 5.69, 31.13], [0.89, 7.14, 29.87], [3.42, 5.7, 29.89], [3.41, 8.58, 29.86], [1.73, 5.65, 28.53], [1.7, 8.6, 28.48], [4.31, 7.15, 28.52], [3.4, 8.51, 27.21], [0.96, 7.1, 27.21], [3.41, 5.71, 27.24], [2.63, 7.06, 26.09], [0.04, 2.8, 41.42], [3.46, 2.79, 40.47], [0.87, 1.39, 40.47], [0.85, 4.21, 40.48], [4.25, 1.31, 39.1], [4.23, 4.27, 39.1], [1.77, 2.81, 39.1], [0.88, 4.24, 37.76], [3.43, 2.8, 37.76], [0.88, 1.37, 37.76], [2.57, 1.35, 36.46], [0.03, 2.8, 36.46], [1.74, 17.25, 35.14], [4.24, 1.37, 35.15], [1.71, 2.79, 35.14], [3.39, 2.83, 33.79], [0.91, 4.25, 33.79], [0.85, 1.33, 33.79], [4.24, 1.37, 32.44], [1.71, 2.79, 32.44], [1.74, 17.25, 32.44], [0.03, 2.79, 31.12], [2.56, 1.34, 31.12], [3.42, 2.79, 29.87], [0.88, 1.35, 29.87], [0.89, 4.24, 29.89], [4.25, 1.32, 28.5], [4.23, 4.26, 28.53], [1.76, 2.81, 28.51], [0.85, 4.2, 27.24], [3.47, 2.81, 27.2], [0.82, 1.41, 27.21], [0.02, 2.86, 26.05], [2.57, 15.8, 41.42], [0.93, 15.79, 40.47], [3.4, 14.39, 40.47], [3.38, 17.21, 40.48], [1.72, 14.31, 39.1], [1.7, 17.27, 39.1], [4.3, 15.81, 39.1], [3.41, 17.24, 37.76], [0.89, 15.8, 37.76], [3.42, 14.37, 37.76], [0.03, 14.35, 36.46], [2.57, 15.8, 36.46], [4.27, 12.91, 35.14], [1.71, 14.37, 35.15], [4.24, 15.79, 35.14], [0.85, 15.83, 33.79], [3.44, 17.25, 33.79], [3.38, 14.33, 33.79], [1.71, 14.37, 32.44], [4.24, 15.79, 32.44], [4.27, 12.91, 32.44], [2.57, 15.79, 31.1], [0.03, 14.35, 31.1], [0.89, 15.79, 29.83], [3.41, 14.37, 29.82], [3.4, 17.23, 29.85], [1.72, 14.33, 28.44], [1.68, 17.27, 28.48], [4.29, 15.82, 28.46], [3.36, 17.24, 27.18], [0.95, 15.82, 27.16], [3.38, 14.44, 27.14], [2.61, 15.89, 25.99], [0.04, 11.46, 41.42], [3.46, 11.46, 40.47], [0.87, 10.06, 40.47], [0.85, 12.88, 40.48], [4.25, 9.98, 39.1], [4.23, 12.94, 39.1], [1.77, 11.48, 39.1], [0.88, 12.9, 37.76], [3.43, 11.46, 37.76], [0.88, 10.04, 37.76], [2.57, 10.02, 36.46], [0.03, 11.47, 36.46], [1.74, 8.58, 35.14], [4.24, 10.04, 35.15], [1.71, 11.45, 35.14], [3.39, 11.5, 33.79], [0.91, 12.91, 33.79], [0.85, 10.0, 33.79], [4.24, 10.04, 32.44], [1.71, 11.46, 32.44], [1.74, 8.58, 32.44], [0.02, 11.47, 31.1], [2.57, 10.04, 31.11], [3.42, 11.48, 29.83], [0.89, 10.05, 29.84], [0.86, 12.91, 29.81], [4.26, 9.99, 28.48], [4.21, 12.94, 28.46], [1.75, 11.48, 28.45], [0.82, 12.86, 27.12], [3.45, 11.44, 27.16], [0.83, 10.08, 27.15], [0.01, 11.5, 26.04]], "relaxed_positions_A": [[3.46, 0.22, 6.58], [1.07, 0.81, 7.65], [1.88, 3.91, 7.6], [0.14, 2.68, 8.37], [2.62, 5.6, 8.24], [3.35, 1.51, 8.89], [4.18, 4.61, 8.83], [1.78, 5.18, 9.98], [0.89, 2.33, 10.41], [3.52, 2.97, 11.44], [4.36, 0.3, 11.48], [2.53, 4.89, 12.1], [0.0, 2.0, 12.1], [0.71, 3.7, 12.72], [1.56, 1.04, 12.76], [4.21, 1.67, 13.82], [3.39, 4.55, 14.17], [0.97, 5.18, 15.23], [1.83, 2.52, 15.27], [0.0, 1.33, 15.89], [2.53, 4.22, 15.89], [3.24, 0.15, 16.51], [4.1, 3.27, 16.55], [1.68, 3.89, 17.61], [0.86, 1.0, 17.96], [3.5, 1.62, 19.01], [4.36, 4.74, 19.05], [2.56, 3.58, 19.83], [5.07, 0.65, 19.67], [0.77, 2.31, 20.27], [1.58, 5.59, 20.3], [4.3, 0.24, 21.42], [3.84, 3.37, 21.71], [1.42, 3.96, 22.35], [1.76, 16.93, 24.56], [0.39, 16.27, 22.97], [2.77, 2.88, 23.28], [4.73, 4.3, 24.78], [4.17, 1.86, 24.36], [1.63, 2.44, 24.84], [3.46, 6.0, 6.58], [1.07, 6.59, 7.65], [1.88, 9.69, 7.6], [0.14, 8.46, 8.37], [2.62, 11.38, 8.24], [3.35, 7.29, 8.89], [4.18, 10.38, 8.83], [1.78, 10.96, 9.98], [0.89, 8.1, 10.41], [3.52, 8.74, 11.44], [4.36, 6.08, 11.48], [2.53, 10.67, 12.1], [0.0, 7.78, 12.1], [0.71, 9.48, 12.72], [1.56, 6.82, 12.76], [4.21, 7.44, 13.82], [3.39, 10.33, 14.17], [0.97, 10.95, 15.23], [1.83, 8.29, 15.27], [0.0, 7.11, 15.89], [2.53, 10.0, 15.89], [3.24, 5.93, 16.51], [4.1, 9.04, 16.55], [1.68, 9.67, 17.61], [0.86, 6.78, 17.96], [3.5, 7.4, 19.01], [4.36, 10.52, 19.05], [2.61, 9.32, 19.58], [5.06, 6.47, 19.64], [0.68, 8.22, 20.1], [1.55, 10.97, 20.66], [4.15, 6.22, 21.34], [3.67, 9.15, 21.65], [4.18, 7.06, 24.74], [1.18, 7.94, 22.55], [0.22, 5.72, 23.2], [2.69, 8.91, 23.37], [4.12, 9.96, 24.33], [1.93, 5.94, 24.56], [1.68, 8.62, 25.0], [3.46, 11.77, 6.58], [1.07, 12.36, 7.65], [1.88, 15.47, 7.6], [0.14, 14.24, 8.37], [2.62, 17.16, 8.24], [3.35, 13.06, 8.89], [4.18, 16.16, 8.83], [1.78, 16.74, 9.98], [0.89, 13.88, 10.41], [3.52, 14.52, 11.44], [4.36, 11.86, 11.48], [2.53, 16.44, 12.1], [0.0, 13.55, 12.1], [0.71, 15.26, 12.72], [1.56, 12.6, 12.76], [4.21, 13.22, 13.82], [3.39, 16.11, 14.17], [0.97, 16.73, 15.23], [1.83, 14.07, 15.27], [0.0, 12.89, 15.89], [2.53, 15.78, 15.89], [3.24, 11.7, 16.51], [4.1, 14.82, 16.55], [1.68, 15.44, 17.61], [0.86, 12.55, 17.96], [3.5, 13.18, 19.01], [4.36, 16.29, 19.05], [2.59, 15.07, 19.67], [5.12, 12.19, 19.7], [0.81, 13.91, 20.25], [1.52, 16.99, 20.38], [4.23, 11.85, 21.42], [4.78, 14.18, 22.45], [2.39, 15.32, 22.19], [1.15, 11.4, 24.39], [0.38, 10.36, 22.51], [3.14, 14.03, 23.5], [4.2, 16.23, 24.81], [3.97, 12.67, 24.71], [1.55, 14.31, 24.71], [2.57, 7.08, 41.35], [0.93, 7.07, 40.4], [3.4, 5.67, 40.4], [3.38, 8.5, 40.4], [1.72, 5.6, 39.02], [1.69, 8.55, 39.02], [4.3, 7.1, 39.03], [3.41, 8.52, 37.69], [0.89, 7.08, 37.68], [3.41, 5.65, 37.68], [0.03, 5.64, 36.39], [2.56, 7.08, 36.39], [4.27, 4.2, 35.07], [1.7, 5.65, 35.07], [4.24, 7.07, 35.07], [0.85, 7.11, 33.72], [3.44, 8.53, 33.72], [3.38, 5.61, 33.72], [1.7, 5.65, 32.36], [4.24, 7.07, 32.36], [4.27, 4.19, 32.37], [2.56, 7.09, 31.03], [0.03, 5.64, 31.09], [0.89, 7.1, 29.86], [3.41, 5.64, 29.87], [3.42, 8.53, 29.85], [1.72, 5.58, 28.5], [1.69, 8.57, 28.47], [4.33, 7.1, 28.49], [3.4, 8.47, 27.19], [0.97, 7.05, 27.19], [3.42, 5.66, 27.21], [2.63, 7.02, 26.08], [0.03, 2.74, 41.35], [3.46, 2.74, 40.4], [0.86, 1.34, 40.4], [0.85, 4.16, 40.4], [4.25, 1.26, 39.02], [4.23, 4.22, 39.02], [1.77, 2.76, 39.03], [0.87, 4.19, 37.69], [3.43, 2.75, 37.68], [0.88, 1.32, 37.68], [2.56, 1.3, 36.39], [0.03, 2.75, 36.39], [1.73, 17.19, 35.07], [4.24, 1.32, 35.07], [1.7, 2.74, 35.07], [3.38, 2.78, 33.72], [0.91, 4.2, 33.72], [0.85, 1.28, 33.72], [4.24, 1.32, 32.36], [1.7, 2.74, 32.36], [1.73, 17.19, 32.37], [0.03, 2.74, 31.04], [2.56, 1.31, 31.08], [3.41, 2.75, 29.86], [0.87, 1.3, 29.86], [0.89, 4.18, 29.87], [4.24, 1.25, 28.49], [4.22, 4.22, 28.5], [1.78, 2.76, 28.49], [0.84, 4.14, 27.21], [3.47, 2.75, 27.18], [0.83, 1.36, 27.19], [0.01, 2.78, 26.04], [2.57, 15.74, 41.35], [0.93, 15.74, 40.4], [3.4, 14.34, 40.4], [3.38, 17.16, 40.4], [1.72, 14.26, 39.02], [1.69, 17.22, 39.02], [4.3, 15.76, 39.03], [3.41, 17.19, 37.69], [0.89, 15.75, 37.68], [3.41, 14.32, 37.68], [0.03, 14.3, 36.39], [2.56, 15.75, 36.39], [4.27, 12.86, 35.07], [1.7, 14.32, 35.07], [4.24, 15.73, 35.07], [0.85, 15.78, 33.72], [3.44, 17.19, 33.72], [3.38, 14.28, 33.72], [1.7, 14.32, 32.36], [4.24, 15.74, 32.36], [4.27, 12.86, 32.37], [2.56, 15.74, 31.02], [0.03, 14.31, 31.07], [0.88, 15.75, 29.84], [3.4, 14.31, 29.83], [3.41, 17.18, 29.85], [1.71, 14.26, 28.45], [1.67, 17.23, 28.48], [4.31, 15.77, 28.46], [3.35, 17.17, 27.19], [0.95, 15.75, 27.16], [3.39, 14.38, 27.14], [2.59, 15.82, 26.01], [0.03, 11.41, 41.35], [3.46, 11.41, 40.4], [0.86, 10.01, 40.4], [0.85, 12.83, 40.4], [4.25, 9.93, 39.02], [4.23, 12.89, 39.02], [1.77, 11.43, 39.03], [0.87, 12.85, 37.69], [3.43, 11.41, 37.68], [0.88, 9.98, 37.68], [2.56, 9.97, 36.39], [0.03, 11.41, 36.39], [1.73, 8.53, 35.07], [4.24, 9.99, 35.07], [1.7, 11.4, 35.07], [3.38, 11.45, 33.72], [0.91, 12.86, 33.72], [0.85, 9.94, 33.72], [4.24, 9.99, 32.36], [1.7, 11.4, 32.36], [1.73, 8.53, 32.37], [0.02, 11.42, 31.02], [2.56, 9.98, 31.08], [3.41, 11.43, 29.84], [0.88, 9.98, 29.84], [0.87, 12.86, 29.82], [4.25, 9.92, 28.47], [4.2, 12.91, 28.46], [1.77, 11.44, 28.45], [0.82, 12.82, 27.13], [3.46, 11.4, 27.16], [0.84, 10.04, 27.14], [0.02, 11.45, 26.03]], "largest_force_eV_per_A": 0.09}, "notes_on_the_results": {"known_limit": "The crystals have begun to react or mix, which the values include, where atoms have lost at least half of their shortest bonds to their own crystal and are bonded to the other: 6 F of CaPtF₆ (from Pt to Ta). Against measurements of liquid metals on crystals with a gap, this method's works of separation did worse than predicting no change. They are those of ideal, clean faces, and can be many times the measured ones, above all on diamond, SiC and nitrides. Our DFT code often warns that a k-mesh, which is shifted off Γ, lacks the crystal's symmetry. For 107 bulk crystals with that warning, the HSE06 gaps were within 0.1 eV of VASP's. Its effect on the slabs is untested.", "warnings": ["The interface has rearranged, moving an atom of F in CaPtF₆ by 3.7 Å. The work includes that, and another search could end elsewhere."]}, "run_times": ["structure search with the learned potential PET-MAD and D3 (252 atoms): 900 s on 16 vCPUs (AMD EPYC).", "r²SCAN+rVV10 potentials and edges of a bulk crystal in our DFT code (8 atoms): 10 s on 16 vCPUs (Intel Xeon).", "HSE06 band edges of a bulk crystal in our DFT code (8 atoms): 7 s on 16 vCPUs (AMD EPYC).", "r²SCAN+rVV10 relaxation of a slab in our DFT code, 2 runs (120 to 252 atoms): 449 to 3,924 s each on 16 vCPUs (Intel Xeon).", "r²SCAN+rVV10 single point of a slab in our DFT code (252 atoms): 345 s on 60 vCPUs (Intel Xeon).", "r²SCAN+rVV10 single point of a slab in our DFT code, 2 runs (120 to 132 atoms): 73 to 167 s each on 16 vCPUs (AMD EPYC, Intel Xeon).", "r²SCAN+rVV10 relaxation of a slab in our DFT code (132 atoms): 410 s on 16 vCPUs (Intel Xeon)."]}